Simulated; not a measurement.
{"formula": "CuGeIrS4", "space_group": "Imma", "property": "elastic stiffness", "method": {"name": "r²SCAN, from the stresses under strains of about 1% with the atoms relaxed, at 0 K", "program": "dft", "known_error": "In our tests of r²SCAN on semiconductors and insulators without moments, the bulk modulus was typically 6% from the measured one (167 crystals), and the shear modulus 4%, mostly too high (57)."}, "notes": ["The constants are the independent ones, in Voigt's notation, with x along a and y in the plane of a and b.", "The first three moduli are a polycrystal's, as Hill's means of Reuss's and Voigt's bounds, and they give the sound speeds and the Debye temperature. The hydrostatic bulk modulus is a single crystal's, in the limit of zero pressure. The minimum conductivity is Cahill's estimate of what vibrations alone would carry in the same solid fully disordered, at high temperature, and isn't the crystal's.", "An elastically stable crystal can still have unstable vibrations.", "The values leave out spin–orbit coupling.", "The remaining notes are on the crystal's structure and ground state.", "r²SCAN puts Cu's and Ag's filled d levels too high, so such a compound's gap is typically 0.6 to 1.1 eV too narrow, and can close."], "values": {"bulk_modulus_GPa": 108, "shear_modulus_GPa": 60.9, "young_modulus_GPa": 154, "poisson_ratio": 0.26, "elastically_stable": true, "elastic_constants_GPa": {"C11": 182, "C12": 57.9, "C13": 73.1, "C22": 206, "C23": 76.8, "C33": 167, "C44": 75.7, "C55": 71.7, "C66": 47.6}, "density_g_per_cm3": 6.23, "hydrostatic_bulk_modulus_GPa": 108, "bulk_modulus_bounds_GPa": [108, 108], "shear_modulus_bounds_GPa": [59.6, 62.2], "universal_anisotropy_index": 0.22, "bulk_over_shear_modulus": 1.77, "young_moduli_along_x_y_z_GPa": [147, 167, 123], "linear_compressibilities_along_x_y_z_per_TPa": [3.31, 2.69, 3.29], "longitudinal_sound_speed_km_per_s": 5.51, "transverse_sound_speed_km_per_s": 3.13, "mean_sound_speed_km_per_s": 3.48, "debye_temperature_K": 400, "minimum_lattice_thermal_conductivity_W_per_m_K": 0.98}, "structure": {"cell": {"a": 6.984, "b": 7.114, "c": 9.802}, "sites": [["Cu", "4e", 0, 0.25, 0.6214], ["Ge", "4c", 0.25, 0.25, 0.25], ["Ir", "4a", 0, 0, 0], ["S", "8h", 0, 0.0109, 0.2407], ["S", "8i", 0.2246, 0.25, 0.0076]], "relaxed_in": "r²SCAN", "starting_structure": "a guess, made by putting other elements into another crystal's structure, and relaxing or resizing it with learned potentials"}, "ground_state": {"method": "r²SCAN", "program": "dft", "energy_above_hull_meV_per_atom": 0, "magnetic_order": "none"}, "run_times": {"this_property": ["r²SCAN relaxation in a fixed cell for the elastic constants, 7 runs (14 atoms, 6×6×6 k-mesh): from 11 s (1 step) to 36 s (4 steps) on 16 vCPUs (AMD EPYC), summing to 3.1 min."]}}